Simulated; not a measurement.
{"property": "nucleation of a metal on a surface: a small cluster, flat against heaped", "metal": "Bi", "atoms": 4, "substrate": "Ir(111)", "series": ["Bi clusters on Ir(111), by the number of atoms", "Clusters of 4 atoms on Ir(111), by the metal", "Clusters of 4 Bi atoms, by the substrate"], "slab": "The slab was cut from the bulk crystal, and its lowest 32 atoms are held. Its cell has 64 atoms.", "method": "Plane-wave PAW DFT, with a dipole correction, a 3×3 k-mesh and 0.15 eV of Gaussian smearing, from which the energies are extrapolated to none. r²SCAN+rVV10 (cutoff 570 eV) chose the structures. RPBE (420 eV) and PBEsol (420 eV) relaxed those again wherever they give a value, with no wider search. Each of these has its own lattice constant. In the DFT code each final energy had a search for lower electronic states with collinear spins, which doesn't try every magnetic order. There is no spin–orbit, zero-point or thermal term, and no vibrations were calculated. The free atom is in each method's lowest state, which needn't be the real atom's.", "search": "The learned potentials PET-MAD-S v1.6.0 and PET-OMat-S v1.0.0 (with D3) relaxed 256 random, grown and altered starts, and any that split or came within 4.3 Å of its periodic image was dropped. r²SCAN+rVV10 at 450 eV on a 2×2 k-mesh shifted off Γ began to relax 13 of their low structures, and went on with 6, of which 3 had the full settings. A potential also chose some of the relaxations' steps, but every structure here ends on DFT's own forces (at most 0.06 eV/Å, or 0.08 in the other relaxed methods).", "definitions": "A cluster is heaped if an atom sits on top of others, or stands over 1.2 Å above one and clearly further from the slab, so an upright one counts. Any other is called flat, and can be tilted, puckered or even three-dimensional. Either may be a saddle. One under which a bond of the slab has parted counts apart, as reacted. Reactions, alloying and defects weren't searched for. But for their difference, the energies are of the lower of flat and heaped, and a positive binding is a gain.", "known_errors": "This method missed our own marks against measurements. In r²SCAN+rVV10, dimers' binding on metals had a median error of 47% (0.09 eV; always guessing the measured median gives 34%), too strong in 6 of 14, with the right sign in 10 of 11 changes over 0.1 eV. Lone atoms' binding, nearly all on metals, had a median error of 26% (0.53 eV; always guessing the measured median gives 15%), too strong in 21 of 26, with the right sign in 48 of 62 changes over 0.1 eV. Whether the flat cluster of six is the lower gave the observed wetting in 50 of 59 pairs, and wrongly said 'wets' in 9 and 'does not wet' in 0, while guessing that metals alone are wetted gets 50. No nitride, silica or passivated face was among these. A search of twice the effort from another seed, on 25 random pairs of this sort, ended over 0.1 eV lower for 8 of 129 structures and as much higher for 1 (by at most 1.2 eV, or 11% of that one's binding against free atoms). It found 6 forms that the first hadn't, and missed 3. With a denser mesh (and a metal one layer thicker) or a wider sheet, the binding per atom of 12 clusters of four against free atoms moved by at most 0.09 eV (2%). Heaped less flat moved by at most 0.11 eV (10% of its mean size), but for one case whose new search missed the lowest heap, by 2.0 eV.", "energies_eV": {"heaped less flat, for the whole cluster (positive if flat is lower)": {"r²SCAN+rVV10": 3.24, "RPBE": 2.63, "PBEsol": 2.94}, "binding per atom, against lone adatoms": {"r²SCAN+rVV10": -0.14, "RPBE": -0.16, "PBEsol": -0.14}, "binding of the last atom, against a lone adatom": {"r²SCAN+rVV10": -0.28, "RPBE": -0.32, "PBEsol": -0.28}, "binding per atom, against free atoms": {"r²SCAN+rVV10": 4.24, "RPBE": 3.48, "PBEsol": 4.47}, "binding against two clusters, of 2 and 2 atoms": {"r²SCAN+rVV10": -0.39, "RPBE": -0.44, "PBEsol": -0.4}}, "agreement_on_the_sign": {"heaped less flat, for the whole cluster (positive if flat is lower)": "all 3 methods agree", "binding per atom, against lone adatoms": "all 3 methods agree"}, "structures_in_r²SCAN+rVV10": {"surface_cell_ang": [[10.84, 0.0], [5.42, 9.39]], "flat": {"shape": "planar", "raised_atoms": 0, "distances_between_neighbours_ang": [3.46, 3.48, 3.51], "each_atom's_nearest_in_the_slab_ang": ["Ir 2.66, Ir 2.74, Ir 2.79", "Ir 2.67, Ir 2.68, Ir 2.82", "Ir 2.66, Ir 2.76, Ir 2.80", "Ir 2.67, Ir 2.67, Ir 2.83"], "heights_over_the_clean_slab's_highest_atom_but_H_ang": [2.3, 2.25, 2.3, 2.25], "largest_move_of_a_slab_atom_but_H_ang": 0.11, "bader_charge_e": 1.89, "atoms'_Hirshfeld_moments_muB": [0.0, 0.0, 0.0, 0.0], "moment_of_the_cell_muB": 0.0, "work_function_eV": 3.99, "binding_within_the_cluster_lifted_off_and_frozen_eV": 3.05, "binding_of_that_frozen_cluster_to_the_slab_eV": 13.92, "distance_to_its_periodic_image_ang": 4.9, "atoms_from_its_middle_ang": ["Bi 2.28 -0.49 0.02", "Bi -3.61 -0.29 -0.02", "Bi -0.71 -2.23 0.02", "Bi 2.04 3.01 -0.02"], "nearest_slab_atoms_ang": ["Ir -0.64 -3.61 -2.25", "Ir 3.45 -1.25 -2.25", "Ir 0.64 3.51 -2.23", "Ir 3.46 3.49 -2.23", "Ir -3.36 1.19 -2.24", "Ir -4.76 -1.25 -2.24", "Ir 2.05 1.15 -2.16", "Ir -2.03 -1.20 -2.18", "Ir 0.70 -1.21 -2.16"]}, "heaped": {"shape": "three-dimensional", "raised_atoms": 1, "distances_between_neighbours_ang": [3.03, 3.04, 3.16, 3.38, 3.75], "each_atom's_nearest_in_the_slab_ang": ["Ir 2.72, Ir 2.81, Ir 2.81", "Ir 2.69, Ir 2.77, Ir 2.90", "Ir 4.32", "Ir 2.69, Ir 2.73, Ir 2.92"], "heights_over_the_clean_slab's_highest_atom_but_H_ang": [2.37, 2.32, 4.22, 2.3], "largest_move_of_a_slab_atom_but_H_ang": 0.18, "bader_charge_e": 1.35, "atoms'_Hirshfeld_moments_muB": [0.0, 0.0, 0.0, 0.0], "moment_of_the_cell_muB": 0.0, "work_function_eV": 4.24, "binding_within_the_cluster_lifted_off_and_frozen_eV": 5.46, "binding_of_that_frozen_cluster_to_the_slab_eV": 8.27, "distance_to_its_periodic_image_ang": 6.3, "atoms_from_its_middle_ang": ["Bi -1.35 -1.45 -0.44", "Bi 2.02 -1.27 -0.48", "Bi 0.38 0.43 1.42", "Bi -1.06 2.29 -0.50"], "nearest_slab_atoms_ang": ["Ir 0.32 2.65 -2.78", "Ir 3.04 -2.12 -2.82", "Ir -2.50 -2.10 -2.81", "Ir -2.51 2.64 -2.79", "Ir 1.66 0.30 -2.74", "Ir -1.12 0.29 -2.63", "Ir 0.28 -2.10 -2.64"]}}, "lone_adatom": {"binding_against_the_free_atom_eV": {"r²SCAN+rVV10": 4.39, "RPBE": 3.64, "PBEsol": 4.61}, "in_r²SCAN+rVV10": {"each_atom's_nearest_in_the_slab_ang": ["Ir 2.70, Ir 2.70, Ir 2.70"], "heights_over_the_clean_slab's_highest_atom_but_H_ang": [2.23], "largest_move_of_a_slab_atom_but_H_ang": 0.07, "bader_charge_e": 0.6, "atoms'_Hirshfeld_moments_muB": [0.0], "moment_of_the_cell_muB": 0.0, "work_function_eV": 4.96}}, "free_atom's_unpaired_electrons": {"r²SCAN+rVV10": 3.0, "RPBE": 3.0, "PBEsol": 3.0}, "clean_slab_in_r²SCAN+rVV10": {"work_function_eV": 5.57}, "other_runs": "Those of the lone adatom, the clean slab and the other references are in this pair's record of two atoms, and each smaller cluster's in its own.", "run_times": ["search for a cluster's structures on the learned potential PET-MAD-S v1.6.0 (68 atoms): 682 s on 8 vCPUs (AMD EPYC).", "search for a cluster's structures on the learned potential PET-OMat-S v1.0.0 (68 atoms): 278 s on 8 vCPUs (AMD EPYC).", "r²SCAN+rVV10 points of a first look at a cluster (first steps chosen on PET-MAD-S v1.6.0, corrected to them), in the DFT code, 6 runs (68 atoms): 17 to 35 s each on one H100.", "r²SCAN+rVV10 points of a first look at a cluster (first steps chosen on PET-OMat-S v1.0.0, corrected to them), in the DFT code, 7 runs (68 atoms): 15 to 17 s each on one H100.", "r²SCAN+rVV10 points that relax a cluster (first steps chosen on PET-OMat-S v1.0.0, corrected to them), in the DFT code (68 atoms): 37 s on one H100.", "r²SCAN+rVV10 points that relax a cluster, with the search for lower states (first steps chosen on PET-MAD-S v1.6.0, corrected to them), in the DFT code, 2 runs (68 atoms): 52 to 59 s each on one H100.", "r²SCAN+rVV10 points that relax a cluster, with the search for lower states (first steps chosen on PET-OMat-S v1.0.0, corrected to them), in the DFT code (68 atoms): 65 s on one H100.", "RPBE points that relax a cluster, with the search for lower states (first steps chosen on PET-MAD-S v1.6.0, corrected to them), in the DFT code, 2 runs (68 atoms): 27 to 33 s each on one H100.", "PBEsol points that relax a cluster, with the search for lower states (first steps chosen on PET-MAD-S v1.6.0, corrected to them), in the DFT code, 2 runs (68 atoms): 26 to 29 s each on one H100.", "r²SCAN+rVV10 single points of a cluster lifted off its slab, with the search for lower states, in the DFT code, 2 runs (4 atoms): 13 s each on one H100."]}